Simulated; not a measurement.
{"series": "On NiCl₂(10-14) with one added NiCl₂ unit, one Ni atom takes one PEt₃ after another", "what_changes": "their number", "about": "These values are gathered from the members' own records, and the series may have further members that aren't given here. A pair of members is compared in the methods that have both. The methods disagree on it if two put it in opposite orders, each by more than any stated margin, and it's otherwise too close to tell if one is within that margin. Signs are counted likewise. A percentage is null where the mean size is within the margin. Agreement between methods doesn't show that they're right.", "quantities": [{"quantity": "the energy to take up the last ligand, in eV", "methods_and_checks": ["A model of a step in thermal atomic layer etching. Materials and reagents are varied systematically, so this pair needn't be a known or workable etch. Each value is the energy of its equation's right side less the left, so a large positive one is a very unfavourable step. What isn't in square brackets is a gas. Each gas is the one written molecule, though some would condense or form dimers, as those of Al and Ga do strongly. Plane-wave PAW DFT, with no zero-point terms. Learned potentials proposed the structures, r²SCAN+rVV10 converged them, and any other method is a single point on those. RPBE has no dispersion term, so can put a state that dispersion binds, as it does a large adsorbed molecule, far too high. This sort of step hasn't been checked against measurements on surfaces. With two or more ligands on the atom, one search alone can miss a far lower form. "], "members": [{"member": "1", "note": "[surface] + PEt₃ → [Ni with 1 PEt₃]. It starts from a rebuilt surface, 0.07 eV below the prepared one in r²SCAN+rVV10, in which the Ni atom has moved 2.9 Å and has 4 Cl as neighbours. In r²SCAN+rVV10 another spin of the surface lies within 0.3 eV, which the other methods didn't calculate and may prefer. PEt₃ is triethylphosphine. HSE06-D3(BJ), RPBE and rev-vdW-DF2 are less sure here. Its own record lists a doubt.", "r²SCAN+rVV10": -2.52, "HSE06-D3(BJ)": -2.52, "rev-vdW-DF2": -2.45, "RPBE": -1.29, "ωB97M-V": -2.43}, {"member": "2", "note": "[Ni with 1 PEt₃] + PEt₃ → [Ni with 2 PEt₃]. It starts from a rebuilt surface, 0.07 eV below the prepared one in r²SCAN+rVV10, in which the Ni atom has moved 2.9 Å and has 4 Cl as neighbours. In r²SCAN+rVV10 another spin of the surface lies within 0.3 eV, which the other methods didn't calculate and may prefer. With 2 PEt₃, the Ni atom has moved 3.5 Å from its place in the rebuilt surface. The Ni ion's spin changes, on which methods differ much. PEt₃ is triethylphosphine. HSE06-D3(BJ) and rev-vdW-DF2 are less sure here.", "r²SCAN+rVV10": -1.41, "HSE06-D3(BJ)": -1.22, "rev-vdW-DF2": -1.91, "RPBE": -0.16}], "agreement": {"margin": 0.03, "all methods but RPBE": {"on_each_member's_sign": {"agree": 2, "disagree": 0}, "on_each_pair's_order": {"agree": 1, "disagree": 0}}, "all methods": {"on_each_member's_sign": {"agree": 2, "disagree": 0}, "on_each_pair's_order": {"agree": 1, "disagree": 0}}, "HSE06-D3(BJ) against r²SCAN+rVV10": {"on_each_member's_sign": {"agree": 2, "disagree": 0}, "on_each_pair's_order": {"agree": 1, "disagree": 0}, "mean_difference": 0.095, "mean_absolute_difference_as_percent_of_the_mean_size": 4.8, "mean_absolute_difference_in_changes_between_members_as_percent_of_their_mean_size": 17.1}, "rev-vdW-DF2 against r²SCAN+rVV10": {"on_each_member's_sign": {"agree": 2, "disagree": 0}, "on_each_pair's_order": {"agree": 1, "disagree": 0}, "mean_difference": -0.215, "mean_absolute_difference_as_percent_of_the_mean_size": 14.5, "mean_absolute_difference_in_changes_between_members_as_percent_of_their_mean_size": 51.4}, "RPBE against r²SCAN+rVV10": {"on_each_member's_sign": {"agree": 2, "disagree": 0}, "on_each_pair's_order": {"agree": 1, "disagree": 0}, "mean_difference": 1.24, "mean_absolute_difference_as_percent_of_the_mean_size": 63.1, "mean_absolute_difference_in_changes_between_members_as_percent_of_their_mean_size": 1.8}}}, {"quantity": "the energy for the atom to leave with its ligands, in eV", "methods_and_checks": ["A model of a step in thermal atomic layer etching. Materials and reagents are varied systematically, so this pair needn't be a known or workable etch. Each value is the energy of its equation's right side less the left, so a large positive one is a very unfavourable step. What isn't in square brackets is a gas. Each gas is the one written molecule, though some would condense or form dimers, as those of Al and Ga do strongly. Plane-wave PAW DFT, with no zero-point terms. Learned potentials proposed the structures, r²SCAN+rVV10 converged them, and any other method is a single point on those. RPBE has no dispersion term, so can put a state that dispersion binds, as it does a large adsorbed molecule, far too high. This sort of step hasn't been checked against measurements on surfaces. With two or more ligands on the atom, one search alone can miss a far lower form. "], "members": [{"member": "1", "note": "[Ni with 1 PEt₃] → [vacancy] + NiCl₂(PEt₃). It starts from a rebuilt surface, 0.07 eV below the prepared one in r²SCAN+rVV10, in which the Ni atom has moved 2.9 Å and has 4 Cl as neighbours. In r²SCAN+rVV10 another spin of the surface lies within 0.3 eV, which the other methods didn't calculate and may prefer. In r²SCAN+rVV10 another spin of NiCl₂(PEt₃) lies within 0.3 eV, which the other methods didn't calculate and may prefer. The Ni ion's spin changes, on which methods differ much. HSE06-D3(BJ) and rev-vdW-DF2 are less sure here. Its own record lists a doubt.", "r²SCAN+rVV10": 2.22, "HSE06-D3(BJ)": 2.42, "rev-vdW-DF2": 1.42, "RPBE": 0.02, "ωB97M-V": 2.47}, {"member": "2", "note": "[Ni with 2 PEt₃] → [vacancy] + NiCl₂(PEt₃)₂. It starts from a rebuilt surface, 0.07 eV below the prepared one in r²SCAN+rVV10, in which the Ni atom has moved 2.9 Å and has 4 Cl as neighbours. In r²SCAN+rVV10 another spin of the surface lies within 0.3 eV, which the other methods didn't calculate and may prefer. With 2 PEt₃, the Ni atom has moved 3.5 Å from its place in the rebuilt surface. In r²SCAN+rVV10 another spin of NiCl₂(PEt₃)₂ lies within 0.3 eV, which the other methods didn't calculate and may prefer. rev-vdW-DF2 is less sure here.", "r²SCAN+rVV10": 1.94, "HSE06-D3(BJ)": 1.97, "rev-vdW-DF2": 1.76, "RPBE": -0.73}], "agreement": {"margin": 0.03, "all methods but RPBE": {"on_each_member's_sign": {"agree": 2, "disagree": 0}, "on_each_pair's_order": {"agree": 0, "disagree": 1}}, "all methods": {"on_each_member's_sign": {"agree": 0, "disagree": 1, "too_close_to_tell": 1}, "on_each_pair's_order": {"agree": 0, "disagree": 1}}, "HSE06-D3(BJ) against r²SCAN+rVV10": {"on_each_member's_sign": {"agree": 2, "disagree": 0}, "on_each_pair's_order": {"agree": 1, "disagree": 0}, "mean_difference": 0.115, "mean_absolute_difference_as_percent_of_the_mean_size": 5.5, "mean_absolute_difference_in_changes_between_members_as_percent_of_their_mean_size": 60.7}, "rev-vdW-DF2 against r²SCAN+rVV10": {"on_each_member's_sign": {"agree": 2, "disagree": 0}, "on_each_pair's_order": {"agree": 0, "disagree": 1}, "mean_difference": -0.49, "mean_absolute_difference_as_percent_of_the_mean_size": 23.6, "mean_absolute_difference_in_changes_between_members_as_percent_of_their_mean_size": 221.4}, "RPBE against r²SCAN+rVV10": {"on_each_member's_sign": {"agree": 0, "disagree": 1, "too_close_to_tell": 1}, "on_each_pair's_order": {"agree": 1, "disagree": 0}, "mean_difference": -2.44, "mean_absolute_difference_as_percent_of_the_mean_size": 117.1, "mean_absolute_difference_in_changes_between_members_as_percent_of_their_mean_size": 167.9}}}, {"quantity": "the energy of the whole removal from this site, in eV", "methods_and_checks": ["A model of a step in thermal atomic layer etching. Materials and reagents are varied systematically, so this pair needn't be a known or workable etch. Each value is the energy of its equation's right side less the left, so a large positive one is a very unfavourable step. What isn't in square brackets is a gas. Each gas is the one written molecule, though some would condense or form dimers, as those of Al and Ga do strongly. Plane-wave PAW DFT, with no zero-point terms. Learned potentials proposed the structures, r²SCAN+rVV10 converged them, and any other method is a single point on those. RPBE has no dispersion term, so can put a state that dispersion binds, as it does a large adsorbed molecule, far too high. This sort of step hasn't been checked against measurements on surfaces. With two or more ligands on the atom, one search alone can miss a far lower form. "], "members": [{"member": "1", "note": "[surface] + PEt₃ → [vacancy] + NiCl₂(PEt₃). It starts from a rebuilt surface, 0.07 eV below the prepared one in r²SCAN+rVV10, in which the Ni atom has moved 2.9 Å and has 4 Cl as neighbours. In r²SCAN+rVV10 another spin of NiCl₂(PEt₃) lies within 0.3 eV, which the other methods didn't calculate and may prefer. The Ni ion's spin changes, on which methods differ much. RPBE and rev-vdW-DF2 are less sure here. Its own record lists a doubt.", "r²SCAN+rVV10": -0.3, "HSE06-D3(BJ)": -0.09, "rev-vdW-DF2": -1.02, "RPBE": -1.27, "ωB97M-V": 0.05}, {"member": "2", "note": "[surface] + 2 PEt₃ → [vacancy] + NiCl₂(PEt₃)₂. It starts from a rebuilt surface, 0.07 eV below the prepared one in r²SCAN+rVV10, in which the Ni atom has moved 2.9 Å and has 4 Cl as neighbours. In r²SCAN+rVV10 another spin of NiCl₂(PEt₃)₂ lies within 0.3 eV, which the other methods didn't calculate and may prefer. The Ni ion's spin changes, on which methods differ much. RPBE and rev-vdW-DF2 are less sure here.", "r²SCAN+rVV10": -2.0, "HSE06-D3(BJ)": -1.77, "rev-vdW-DF2": -2.59, "RPBE": -2.18, "ωB97M-V": -1.61}], "agreement": {"margin": 0.03, "all methods but RPBE": {"on_each_member's_sign": {"agree": 1, "disagree": 1}, "on_each_pair's_order": {"agree": 1, "disagree": 0}}, "all methods": {"on_each_member's_sign": {"agree": 1, "disagree": 1}, "on_each_pair's_order": {"agree": 1, "disagree": 0}}, "HSE06-D3(BJ) against r²SCAN+rVV10": {"on_each_member's_sign": {"agree": 2, "disagree": 0}, "on_each_pair's_order": {"agree": 1, "disagree": 0}, "mean_difference": 0.22, "mean_absolute_difference_as_percent_of_the_mean_size": 19.1, "mean_absolute_difference_in_changes_between_members_as_percent_of_their_mean_size": 1.2}, "rev-vdW-DF2 against r²SCAN+rVV10": {"on_each_member's_sign": {"agree": 2, "disagree": 0}, "on_each_pair's_order": {"agree": 1, "disagree": 0}, "mean_difference": -0.655, "mean_absolute_difference_as_percent_of_the_mean_size": 57.0, "mean_absolute_difference_in_changes_between_members_as_percent_of_their_mean_size": 7.6}, "ωB97M-V against r²SCAN+rVV10": {"on_each_member's_sign": {"agree": 1, "disagree": 1}, "on_each_pair's_order": {"agree": 1, "disagree": 0}, "mean_difference": 0.37, "mean_absolute_difference_as_percent_of_the_mean_size": 32.2, "mean_absolute_difference_in_changes_between_members_as_percent_of_their_mean_size": 2.4}, "RPBE against r²SCAN+rVV10": {"on_each_member's_sign": {"agree": 2, "disagree": 0}, "on_each_pair's_order": {"agree": 1, "disagree": 0}, "mean_difference": -0.575, "mean_absolute_difference_as_percent_of_the_mean_size": 50.0, "mean_absolute_difference_in_changes_between_members_as_percent_of_their_mean_size": 46.5}}}, {"quantity": "the energy of the whole removal from the bulk crystal, in eV", "methods_and_checks": ["A model of a step in thermal atomic layer etching. Materials and reagents are varied systematically, so this pair needn't be a known or workable etch. Each value is the energy of its equation's right side less the left, so a large positive one is a very unfavourable step. What isn't in square brackets is a gas. Each gas is the one written molecule, though some would condense or form dimers, as those of Al and Ga do strongly. Plane-wave PAW DFT, with no zero-point terms. Learned potentials proposed the structures, r²SCAN+rVV10 converged them, and any other method is a single point on those. RPBE has no dispersion term, so can put a state that dispersion binds, as it does a large adsorbed molecule, far too high. This sort of step hasn't been checked against measurements on surfaces. With two or more ligands on the atom, one search alone can miss a far lower form. "], "members": [{"member": "1", "note": "[Ni's share of the crystal] + PEt₃ → NiCl₂(PEt₃). In r²SCAN+rVV10 another spin of NiCl₂(PEt₃) lies within 0.3 eV, which the other methods didn't calculate and may prefer. The Ni ion's spin changes, on which methods differ much. Its own record lists a doubt.", "r²SCAN+rVV10": 0.77, "HSE06-D3(BJ)": 1.02, "rev-vdW-DF2": -0.02, "RPBE": -0.52, "ωB97M-V": 1.17}, {"member": "2", "note": "[Ni's share of the crystal] + 2 PEt₃ → NiCl₂(PEt₃)₂. In r²SCAN+rVV10 another spin of NiCl₂(PEt₃)₂ lies within 0.3 eV, which the other methods didn't calculate and may prefer. The Ni ion's spin changes, on which methods differ much.", "r²SCAN+rVV10": -0.92, "HSE06-D3(BJ)": -0.65, "rev-vdW-DF2": -1.59, "RPBE": -1.42, "ωB97M-V": -0.49}], "agreement": {"margin": 0.03, "all methods but RPBE": {"on_each_member's_sign": {"agree": 1, "disagree": 0, "too_close_to_tell": 1}, "on_each_pair's_order": {"agree": 1, "disagree": 0}}, "all methods": {"on_each_member's_sign": {"agree": 1, "disagree": 1}, "on_each_pair's_order": {"agree": 1, "disagree": 0}}, "HSE06-D3(BJ) against r²SCAN+rVV10": {"on_each_member's_sign": {"agree": 2, "disagree": 0}, "on_each_pair's_order": {"agree": 1, "disagree": 0}, "mean_difference": 0.26, "mean_absolute_difference_as_percent_of_the_mean_size": 30.8, "mean_absolute_difference_in_changes_between_members_as_percent_of_their_mean_size": 1.2}, "rev-vdW-DF2 against r²SCAN+rVV10": {"on_each_member's_sign": {"agree": 1, "disagree": 0, "too_close_to_tell": 1}, "on_each_pair's_order": {"agree": 1, "disagree": 0}, "mean_difference": -0.73, "mean_absolute_difference_as_percent_of_the_mean_size": 86.4, "mean_absolute_difference_in_changes_between_members_as_percent_of_their_mean_size": 7.1}, "ωB97M-V against r²SCAN+rVV10": {"on_each_member's_sign": {"agree": 2, "disagree": 0}, "on_each_pair's_order": {"agree": 1, "disagree": 0}, "mean_difference": 0.415, "mean_absolute_difference_as_percent_of_the_mean_size": 49.1, "mean_absolute_difference_in_changes_between_members_as_percent_of_their_mean_size": 1.8}, "RPBE against r²SCAN+rVV10": {"on_each_member's_sign": {"agree": 1, "disagree": 1}, "on_each_pair's_order": {"agree": 1, "disagree": 0}, "mean_difference": -0.895, "mean_absolute_difference_as_percent_of_the_mean_size": 105.9, "mean_absolute_difference_in_changes_between_members_as_percent_of_their_mean_size": 46.7}}}]}